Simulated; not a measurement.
{"series": "Adsorption of the chlorosilanes on Mo(110), with half a layer of O in threefold hollows (2×1), beyond DFT", "what_changes": "the number of Cl", "about": "These values are gathered from the members' own records, and the series may have further members that aren't given here. A pair of members is compared in the methods that have both. The methods disagree on it if two put it in opposite orders, each by more than any stated margin, and it's otherwise too close to tell if one is within that margin. Signs are counted likewise. A percentage is null where the mean size is within the margin. Agreement between methods doesn't show that they're right.", "quantities": [{"quantity": "adsorption energy, in eV", "methods_and_checks": ["Plane-wave PAW DFT, with one adsorbate in a periodic slab's cell. A learned potential proposed the poses, r²SCAN+rVV10 relaxed the best, and the other functionals took its lowest structure, which they relaxed again on metals and left as it was elsewhere, so another form may be lower in them. Each value is for the lowest structure found in which the adsorbate stays whole, counted from the clean slab and the free adsorbate, and is negative for binding. A member that reacted in every start, or in effect in its lowest structure, is missing. Reactions weren't searched for and no barrier was calculated, so a member with no remark on a lower product may be only metastable too. Members can also differ in their cell, as each one's coverage shows, and unlike surfaces in their slab's thickness and in how fully they're ended. The methods beyond DFT are single points on r²SCAN+rVV10's structures. The RPA takes the whole slab and PBEsol's orbitals, and rSE adds renormalised single excitations. A CCSD(T)-corrected value is RPA+rSE's on the slab, or failing that r²SCAN+rVV10's, plus CCSD(T)'s difference from it on a capped cluster."], "members": [{"member": "SiH4", "note": "0.9 per nm²; H bonded to the surface's Mo at 1.98 Å; the search also met a lower product of a reaction, at -1.34 eV in r²SCAN+rVV10; in r²SCAN+rVV10 its class is unchecked against measurements; in RPA its class is unchecked against measurements", "RPA": -0.28, "r²SCAN+rVV10": -0.43, "rev-vdW-DF2": -0.38, "vdW-DF2": -0.25, "RPBE": -0.02}, {"member": "SiCl4", "note": "0.9 per nm²; no bond to the surface; the search also met a lower product of a reaction, at -2.07 eV in r²SCAN+rVV10; in r²SCAN+rVV10 its class is unchecked against measurements; in RPA its class is unchecked against measurements", "RPA": -0.41, "r²SCAN+rVV10": -0.55, "rev-vdW-DF2": -0.44, "vdW-DF2": -0.43}], "agreement": {"margin": 0.05, "all methods": {"on_each_member's_sign": {"agree": 1, "disagree": 0, "too_close_to_tell": 1}, "on_each_pair's_order": {"agree": 1, "disagree": 0}}, "r²SCAN+rVV10 against RPA": {"on_each_member's_sign": {"agree": 2, "disagree": 0}, "on_each_pair's_order": {"agree": 1, "disagree": 0}, "mean_difference": -0.145, "mean_absolute_difference_as_percent_of_the_mean_size": 42.0, "mean_absolute_difference_in_changes_between_members_as_percent_of_their_mean_size": 7.7}, "rev-vdW-DF2 against RPA": {"on_each_member's_sign": {"agree": 2, "disagree": 0}, "on_each_pair's_order": {"agree": 1, "disagree": 0}, "mean_difference": -0.065, "mean_absolute_difference_as_percent_of_the_mean_size": 18.8, "mean_absolute_difference_in_changes_between_members_as_percent_of_their_mean_size": 53.8}, "vdW-DF2 against RPA": {"on_each_member's_sign": {"agree": 2, "disagree": 0}, "on_each_pair's_order": {"agree": 1, "disagree": 0}, "mean_difference": 0.005, "mean_absolute_difference_as_percent_of_the_mean_size": 7.2, "mean_absolute_difference_in_changes_between_members_as_percent_of_their_mean_size": 38.5}}}]}